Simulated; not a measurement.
{"film": "amorphous In–Si–Zn oxide (In:Si:Zn = 3:1:2)", "defect": "one H in an oxygen vacancy", "series": "Single H atoms in oxygen vacancies in amorphous In–Si–Zn oxide (In:Si:Zn = 3:1:2), from site to site", "method": "Plane-wave PAW DFT in our DFT code, at the one k-point (¼, ¼, ¼) and at the film's own fixed lattice. r²SCAN found the structures, with the middle of a smooth cutoff at 330 eV in the searches and then at 540 eV. HSE06, DD-PBE0 and HISS are single points at those structures, at 510 eV. DD-PBE0 has 1/ε∞ = 0.282 of exact exchange, by the film's calculated ε∞, and HISS is a double range-separated hybrid. An even number of electrons was relaxed without spin, and then tested for a lower magnetic state in r²SCAN, but in the hybrids only at saddles with a narrow gap. \"HSE06, relaxed\" is no single point, but has each structure converged again in HSE06. At each charge DFT relaxed starting structures about the site, and for a full shell that stayed there a learned potential proposed more. The lowest form at the site was taken, which needn't be the lowest in the cell. Where hops were searched, it then settled, step by step, into any lower minimum that it reaches with its electrons kept, either over less than 0.2 eV or, if that minimum is no hop away, by a way no higher than its lowest hop. Values are for the settled form unless they say otherwise. Only forms with the H on metal were searched, and a hydroxyl beside trapped electrons may lie lower, as one did by 1.1 eV in r²SCAN in a cell of amorphous SnO₂. Further electrons count as the defect's if a metal within 4.2 Å of the H has a good share of them, so their trap may be a new bond beside it. Some starts at −1 moved metals, an O or the H by 1 to 3 Å to make room for one, and how fast such a form arises is unknown. The learned potential followed up only the first round of those starts, and only where that gave a new or lower form. A hop moves an O or H by over 1.5 Å to another site, or changes what an H is bonded to. It keeps any trapped electrons at every minimum and saddle on its way, and in r²SCAN has a barrier back of at least 0.15 eV. Its barrier is r²SCAN's highest saddle over the start, with no zero-point energy or correction for images. Where it has several, those within 0.1 eV of that one were tested too, and some lower ones, as where its prefactor is large. Its rate adds the waiting time over any of them that lengthens the wait by a quarter or more in some method. An untested one may still be the slowest. A rate is along that one way, and counts no time in any minimum but the start. A hop's end may fall further. A single hop may be undone, so these aren't the activation energies of diffusion. Climbing-image nudged elastic bands (NEBs) ran towards the likeliest neighbouring minima. A saddle was sought at each hump, and any that converged was relaxed down both sides, until saddles, or NEBs with no hump, joined the two ends, or a few rounds had run. The lowest hops found are given, with each sort of end in turn. Rates are from harmonic transition-state theory with quantum modes and no thermal expansion, times Skodje and Truhlar's tunnelling factor for a parabolic barrier. A prefactor is one saddle's rate divided by exp(−barrier/kT), so it includes the zero-point energy, which the barrier leaves out. Every method's rate has r²SCAN's prefactor, in which any other mode within 15 cm⁻¹ of zero counts as 15. The modes are the whole cell's, at the lower cutoff. Structures and charges are r²SCAN's. A metal counts as bonded to O and to H within 2.65 and 2.45 Å for In, 2.15 and 1.95 Å for Si and 2.5 and 2.25 Å for Zn. A bond to O is broken or made if it passes that by 0.15 Å on both sides. Coordinates are in Å from the O, the vacant site, the H or the middle of two H.", "film's_making": "The film is modelled by 6 cubic and periodic cells of 145 atoms, with no surface and no hydrogen of their own. They're fully oxidised (In at +3, Si at +4, Zn at +2), so no cation dopes them, and they have no carriers. A learned potential cooled each from a melt, at 30 K/ps from 1,900 to 700 K, at no pressure. Its cations began mixed at random, and cells so small can't show whether they would separate. r²SCAN relaxed the cells to zero pressure, though a cube keeps a shear stress, mostly of 1 to 2 GPa, and aged them: it put a vacancy (neutral, and +2) or a proton at each O, or a hydride beside each metal atom, relaxed, undid that and relaxed again, and kept forms that were over 0.04 eV lower with no O–O or metal–metal bond. A wider search can still find lower ones. A sputtered or ALD film isn't made so, and its structure may differ.", "known_errors": "A random sample of defects was repeated, across some tens of amorphous oxides of In or Sn with various other cations. At the same structures, 55 r²SCAN barriers differed in VASP by 0.04 eV (root mean square; 5% of their mean). Against the RPA at the same structures, 227 barriers differed by 14% of their mean in r²SCAN, 8% in HSE06, 7% in DD-PBE0 and 18% in HISS (root mean squares). On average r²SCAN's were 7% lower, and HISS's 7% higher. The following tests are of the same methods in amorphous In–Ga–Zn oxides, and not in this film. At 34 sites r²SCAN's search was repeated with twice the effort and another seed. Of their 50 lowest barriers, 37 stayed within 0.05 eV. The rest moved by a median of 24%, and three several-fold, mostly as the defect began in another form. At the full cutoff and with opposite finite differences, 12 hops' r²SCAN prefactors moved by 0.08 of a decade (root mean square; 20%), but the harmonic approximation itself wasn't tested. Converged again in cells eight times as large, in r²SCAN at the lower cutoff, 61 barriers moved by 0.10 eV (root mean square; 12% of their mean), and most where the defect rearranges the film widely. Nine more had saddles whose filled level lay over r²SCAN's conduction edge or within 0.3 eV of it, and at least four of those ionised. Even with their electrons kept at the defect, the nine fell by 25% on average (17% in HSE06 at those structures), and two by over 75%.", "lab_check": "Nothing that this method gives for defects in this film has been checked against measurements. Against six measured amorphous oxides with Sn or Mg, HSE06's gaps were on average 31% too narrow, and HISS's and DD-PBE0's 12 and 15% off (root mean squares). What follows is of the same method in oxides of In, Ga and Zn alone. We found no measured barrier or rate that is known to be this defect's, so these values are unchecked. Models of films' anneals and transistors' drift that were built on like calculations have missed their tests against measurements.", "cell": {"atoms": "In30 Si10 Zn20 O85", "side_Å": 12.19, "film's_density_g/cm³": 5.81}, "site": "cell 4, site 113 (InZn3), an O that was chosen at random, apart from its cell's others", "charges": [{"charge": "+1", "start": {"vacant_O_site_in_the_perfect_film": {"its_metals_(and_how_many_O_each_has)": "Zn at 1.92 Å (4 O), Zn at 2.06 Å (5 O), Zn at 2.06 Å (5 O), In at 2.15 Å (6 O)", "Bader_charge_e": -1.29, "electron's_potential_energy_over_the_mean_at_O_eV": 0.39}, "hydrogen_is": "H on metal", "hydrogen": [{"nearest_O_Å": 2.894, "its_metals": "Zn at 1.71 Å (3 O), In at 1.96 Å (4 O)", "Bader_charge_e": -0.43}]}, "search": "49 relaxations at neighbouring places, 43 NEBs and 55 saddles", "ionising": "It can give electrons to the conduction band, as it becomes a hydroxyl. In r²SCAN the lowest such way found has its top 2.53 eV over the start. That is only an upper bound, and has no rate, since the band lies well over its true edge at this k-point.", "hops": [{"hop": "from H on metal to a hydroxyl", "saddles_on_the_way": 2, "H_moves_Å": [2.47], "film's_change": {"furthest_move": "Zn by 0.82 Å", "move_over_0.5_Å": "2 Zn and 2 O", "bonds_broken": "3 Zn–O", "bonds_made": "1 In–O and 1 Zn–O"}, "saddle": {"its_unstable_mode_moves_most": "H", "hydrogen": [{"nearest_O_Å": 1.404, "next_O_Å": 2.64, "between_those_O_Å": 3.21, "nearest_O's_metals": "Zn at 2.07 Å (4 O), In at 2.15 Å (5 O), In at 2.26 Å (6 O), Zn at 2.40 Å (5 O)", "its_metals": "Zn at 1.80 Å (3 O), Zn at 2.01 Å (3 O)", "Bader_charge_e": 0.01}], "atoms_within_3.5_Å_of_the_moving_H_xyz": "H 0.00 0.00 0.00; O 1.03 0.90 0.30; Zn -0.39 -1.34 -1.14; Zn -0.51 -1.38 1.37; Zn 2.38 -0.44 -0.50; Zn -0.68 1.57 1.84; O 1.40 -2.12 -0.72; O 0.07 -0.12 2.71; In 2.07 0.71 2.30; In 1.24 2.95 -0.34; O 0.21 2.50 -2.15; O 2.97 -0.91 1.32; O -0.87 -1.28 -3.05; O -2.49 -1.52 1.79; O -2.66 1.49 1.68; Zn -2.92 -1.92 -0.05", "imaginary_wavenumber_cm⁻¹": 1243}, "end": {"hydrogen_is": "a hydroxyl", "hydrogen": [{"nearest_O_Å": 0.968, "next_O_Å": 2.16, "between_those_O_Å": 2.71, "nearest_O's_metals": "Zn at 2.09 Å (5 O), In at 2.18 Å (6 O), In at 2.34 Å (6 O)", "Bader_charge_e": 0.54}], "trapped_electrons": {"of_the_highest_filled_level": "In with 4 O has 18% (and gains 0.58 e), Zn with 3 O has 13% (and gains 0.35 e), Zn with 3 O has 12% (and gains 0.32 e)", "closest_of_those_metals": "Zn–Zn at 2.54 Å, against 2.78 in the perfect film"}}, "end_over_the_start_eV": {"r²SCAN": -0.05, "HSE06": -0.12, "DD-PBE0": -0.1, "HISS": -0.03, "HSE06, relaxed": -0.14}, "barrier_eV": {"r²SCAN": 1.08, "HSE06": 1.18, "DD-PBE0": 1.24, "HISS": 1.47, "HSE06, relaxed": 1.16}, "barrier's_range_across_methods": {"eV": 0.39, "percent_of_their_mean": 32}, "zero-point_change_eV": -0.08, "rates": {"100 °C": {"prefactor_THz": 970.0, "log10_of_the_rate_per_second": {"r²SCAN": 0.4, "HSE06": -0.9, "DD-PBE0": -1.7, "HISS": -4.9, "HSE06, relaxed": -0.7}, "range_in_decades": 5.3, "H's_rate_over_D's": 3.3}, "250 °C": {"prefactor_THz": 350.0, "log10_of_the_rate_per_second": {"r²SCAN": 4.2, "HSE06": 3.2, "DD-PBE0": 2.6, "HISS": 0.4, "HSE06, relaxed": 3.3}, "range_in_decades": 3.8, "H's_rate_over_D's": 2.0}, "400 °C": {"prefactor_THz": 240.0, "log10_of_the_rate_per_second": {"r²SCAN": 6.3, "HSE06": 5.6, "DD-PBE0": 5.1, "HISS": 3.4, "HSE06, relaxed": 5.7}, "range_in_decades": 3.0, "H's_rate_over_D's": 1.7}}}, {"hop": "from H on metal to a hydroxyl", "saddles_on_the_way": 1, "H_moves_Å": [2.8], "film's_change": {"furthest_move": "Zn by 1.00 Å", "move_over_0.5_Å": "2 Zn and 1 O", "bonds_broken": "2 Zn–O", "bonds_made": "2 In–O and 2 Zn–O"}, "saddle": {"its_unstable_mode_moves_most": "H", "hydrogen": [{"nearest_O_Å": 1.468, "its_metals": "Zn at 1.93 Å (3 O), In at 2.17 Å (4 O), Zn at 2.19 Å (4 O)", "Bader_charge_e": -0.09}], "atoms_within_3.5_Å_of_the_moving_H_xyz": "H 0.00 0.00 0.00; O -0.43 -0.73 1.20; Zn 1.02 -0.51 -1.55; In -1.15 1.69 -0.72; Zn -1.24 -1.78 -0.30; O -0.68 2.13 1.33; O 0.18 -2.36 -1.41; Zn 1.29 2.10 1.36; Zn 2.37 -1.02 1.13; In -1.25 0.58 2.67; O -2.94 -0.92 -0.25; O 2.05 0.39 2.38; O 2.85 1.65 0.07; O 2.86 -1.31 -1.00; O 1.59 -2.73 1.37", "imaginary_wavenumber_cm⁻¹": 1304}, "end": {"hydrogen_is": "a hydroxyl", "hydrogen": [{"nearest_O_Å": 0.986, "next_O_Å": 1.82, "between_those_O_Å": 2.78, "nearest_O's_metals": "Zn at 2.00 Å (3 O), In at 2.18 Å (5 O), In at 2.21 Å (7 O)", "Bader_charge_e": 0.59}], "trapped_electrons": {"of_the_highest_filled_level": "In with 4 O has 18% (and gains 0.59 e), Zn with 3 O has 14% (and gains 0.29 e), Zn with 3 O has 13% (and gains 0.34 e)", "closest_of_those_metals": "Zn–Zn at 2.50 Å, against 2.78 in the perfect film"}}, "end_over_the_start_eV": {"r²SCAN": -0.05, "HSE06": -0.1, "DD-PBE0": -0.06, "HISS": 0.11, "HSE06, relaxed": -0.1}, "barrier_eV": {"r²SCAN": 1.4, "HSE06": 1.43, "DD-PBE0": 1.48, "HISS": 1.74, "HSE06, relaxed": 1.44}, "barrier's_range_across_methods": {"eV": 0.34, "percent_of_their_mean": 23}, "zero-point_change_eV": -0.1, "rates": {"100 °C": {"prefactor_THz": 3500.0, "log10_of_the_rate_per_second": {"r²SCAN": -3.3, "HSE06": -3.8, "DD-PBE0": -4.5, "HISS": -7.9, "HSE06, relaxed": -3.9}, "range_in_decades": 4.6, "H's_rate_over_D's": 3.9}, "250 °C": {"prefactor_THz": 960.0, "log10_of_the_rate_per_second": {"r²SCAN": 1.5, "HSE06": 1.2, "DD-PBE0": 0.7, "HISS": -1.7, "HSE06, relaxed": 1.1}, "range_in_decades": 3.3, "H's_rate_over_D's": 2.1}, "400 °C": {"prefactor_THz": 610.0, "log10_of_the_rate_per_second": {"r²SCAN": 4.3, "HSE06": 4.1, "DD-PBE0": 3.7, "HISS": 1.8, "HSE06, relaxed": 4.0}, "range_in_decades": 2.5, "H's_rate_over_D's": 1.8}}}, {"hop": "H moves among the metals", "saddles_on_the_way": 3, "H_moves_Å": [3.05], "film's_change": {"furthest_move": "O by 1.97 Å", "move_over_0.5_Å": "9 O, 5 Zn and 3 In", "bonds_broken": "5 In–O and 4 Zn–O", "bonds_made": "9 In–O and 7 Zn–O"}, "saddle": {"its_unstable_mode_moves_most": "H", "hydrogen": [{"nearest_O_Å": 2.493, "its_metals": "Zn at 1.61 Å (4 O), In at 2.40 Å (5 O)", "Bader_charge_e": -0.41}], "atoms_within_3.5_Å_of_the_moving_H_xyz": "H 0.00 0.00 0.00; Zn -0.28 -0.60 1.47; In 0.86 -1.92 -1.14; O 2.12 -0.17 -1.30; O 1.44 -1.85 0.90; O -1.29 2.19 -0.63; O -1.94 0.85 1.70; In -0.53 2.37 1.49; O -1.95 -1.77 1.22; Zn 2.87 -0.63 0.37; Si -0.43 2.31 -2.03; O -0.70 1.05 -2.97; O 1.11 2.60 -1.65; In -3.09 1.11 -0.03; O -0.72 -3.27 -0.67; O -0.28 -0.66 3.40", "imaginary_wavenumber_cm⁻¹": 345}, "end": {"hydrogen_is": "H on metal", "hydrogen": [{"nearest_O_Å": 2.64, "its_metals": "In at 1.85 Å (5 O), Zn at 1.99 Å (4 O)", "Bader_charge_e": -0.45}]}, "end_over_the_start_eV": {"r²SCAN": 1.59, "HSE06": 1.6, "DD-PBE0": 1.61, "HISS": 1.77, "HSE06, relaxed": 1.58}, "barrier_eV": {"r²SCAN": 1.8, "HSE06": 1.86, "DD-PBE0": 1.87, "HISS": 2.02, "HSE06, relaxed": 1.84}, "barrier's_range_across_methods": {"eV": 0.22, "percent_of_their_mean": 12}, "zero-point_change_eV": -0.02, "rates": {"100 °C": {"prefactor_THz": 37.0, "log10_of_the_rate_per_second": {"r²SCAN": -10.8, "HSE06": -11.5, "DD-PBE0": -11.6, "HISS": -13.7, "HSE06, relaxed": -11.3}, "range_in_decades": 3.0, "H's_rate_over_D's": 1.3}, "250 °C": {"prefactor_THz": 38.0, "log10_of_the_rate_per_second": {"r²SCAN": -3.8, "HSE06": -4.3, "DD-PBE0": -4.4, "HISS": -5.9, "HSE06, relaxed": -4.2}, "range_in_decades": 2.1, "H's_rate_over_D's": 1.3}, "400 °C": {"prefactor_THz": 38.0, "log10_of_the_rate_per_second": {"r²SCAN": 0.1, "HSE06": -0.3, "DD-PBE0": -0.4, "HISS": -1.6, "HSE06, relaxed": -0.2}, "range_in_decades": 1.6, "H's_rate_over_D's": 1.3}}}]}], "note_on_the_runs": "A run of rough relaxations has up to four, with the time of all and the steps of the longest.", "run_times": ["rough r²SCAN relaxations of a search, in our DFT code, 17 runs (145 atoms): 321 to 1,642 s each on 4 vCPUs (AMD EPYC, Intel Xeon).", "rough r²SCAN bands, with their saddles and descents, in our DFT code, 43 runs (145 atoms): 215 to 4,761 s each on 4 vCPUs (AMD EPYC, Intel Xeon).", "r²SCAN saddle search and single point, in our DFT code, 4 runs (145 atoms): 298 to 891 s each on 8 vCPUs (Intel Xeon).", "single points in HSE06, DD-PBE0, HISS, with the search for lower states, in our DFT code, 6 runs (145 atoms): 38 to 96 s each on one H100.", "HSE06 saddle search and single point, in our DFT code, 3 runs (145 atoms): 26 to 35 s each on one H100.", "r²SCAN relaxation and single point, in our DFT code, 3 runs (145 atoms): 292 to 435 s each on 8 vCPUs (Intel Xeon).", "HSE06 relaxation and single point, in our DFT code, 3 runs (145 atoms): 23 to 27 s each on one H100.", "the whole cell's rough r²SCAN force constants, by finite differences, in our DFT code, 4 runs (145 atoms): 125 to 151 s each on one H100."]}